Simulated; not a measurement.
{"formula": "La3In", "space_group": "P6_3/mmc", "property": "Bader charges", "method": {"name": "r²SCAN, with Bader's analysis of the density", "program": "our DFT code", "known_error": "In our tests on over 100 crystals, our DFT code's and VASP's mean charges of an element differed by 0.01 e in the median, and by about 0.3 e at most, in perchlorates, where our DFT code's match a calculation with all the electrons."}, "notes": ["A Bader charge is not an oxidation state: in a salt it's usually smaller, and in an alloy it also counts how the atoms share the space.", "Our own script averages the atoms' charges, and gives any maximum of the density on a bond between two like atoms of a non-metal or metalloid to those atoms.", "Electrons between the atoms, as in an electride, count as an atom's unless the density has a maximum there."], "caution": "The crystal's structure or ground state is in some doubt; see the notes after the results.", "structure": {"cell": {"a": 7.325, "c": 5.676}, "sites": [["La", "6h", 0.8204, 0.6408, 0.25], ["In", "2c", "1/3", "2/3", 0.25]], "relaxed_in": "r²SCAN", "starting_structure": "a guess, made by putting other elements into another crystal's structure, and relaxing or resizing it with learned potentials"}, "values": {"mean_charges_e": {"La": 0.57, "In": -1.72}, "mean_basin_volumes_Å3": {"La": 30.9, "In": 39.1}}, "ground_state": {"method": "r²SCAN", "program": "our DFT code", "energy_above_hull_meV_per_atom": 0, "magnetic_order": "ferromagnetic", "kind_of_order_is_decided_in_this_method": false}, "notes_on_the_results": {"notes": ["The remaining notes are on the crystal's structure and ground state.", "The magnetic order is undecided, since the lowest states are too close to rank with confidence. DFT often gives a metal weak moments that the real one lacks, so this one's may not be real."]}, "run_times": {"this_property": ["Our DFT code, r²SCAN single point with Bader charges (8 atoms, 441 k-points, spin-polarised): 56 s on 4 vCPUs (AMD EPYC)."]}}